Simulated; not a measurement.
{"subject": "Diffusion of S in place of Ir, with one Ir vacancy, along the Σ3 (111)[1-10] symmetric tilt boundary of IrAl (CsCl type)", "series": ["Vacancies, alone or with a guest, diffusing along the Σ3 (111)[1-10] symmetric tilt boundary of IrAl (CsCl type), in which the moving element changes", "Diffusion of S in place of Ir, with one Ir vacancy, along grain boundaries of IrAl (CsCl type), in which the boundary changes"], "method": "Plane-wave PAW r²SCAN, at a cutoff of 570 eV, with no spin–orbit coupling, zero-point energy, tunnelling or entropy. The periodic cell has 128 sites and one defect, 8.5 Å from its images. Its size is fixed, as are the atoms at its second boundary, 14.5 Å away. The perfect crystal's cell has 128 sites, and meshes that are about as dense. The perfect crystal's lowest form was also relaxed in r²SCAN in a cell of 432 sites. That changes its lowest energy by -0.46 eV in r²SCAN, and the segregation energies count from there. PBEsol and RPBE take r²SCAN's change. The perfect crystal's barriers are still the smaller cell's. A learned potential proposed the defect's forms and the hops between them, some of several atoms at once, within about 4.5 Å of the boundary. An optimiser of ours then relaxed on r²SCAN's forces the forms that might be lowest, and the forms and saddles of the lowest routes, aiming at 0.03 eV/Å, on 6 k-points and with a Gaussian smearing of 0.25 eV. Those runs had no spin. For some lesser hop it found only a path that stays under the route's top, and no saddle. Hops in which atoms pass from site to site in a ring round the cell, or that take an antisite about half its width from the rest of the defect, were left out. Each relaxed hop was traced from end to end, in steps that move no atom by more than about 1 Å, so a short one may have no points but its ends and its top. No frequencies were calculated. Each energy is a single point on 32 k-points, with a search for lower electronic states, extrapolated from a smearing of 0.15 eV. There the program solves a few k-points and interpolates to the rest, and the search's trials take a coarser mesh. The other methods are such single points on r²SCAN's deciding structures, on 32 k-points, scaled to their own volume of IrAl: PBEsol (330 eV, lengths × 0.9984) and RPBE (330 eV, lengths × 1.0128). Lengths, charges and moments are r²SCAN's. A route is a chain of hops that carries S on without end, at least partly along the named direction, and its migration barrier is its highest point over that defect's lowest form. A guest and its vacancy or extra atom travel together, within about half the cell's width, so routes on which they part are left out. Of the host's atoms only Ir was sent from site to site, so forms and routes with antisites weren't sought, though any that turned up count. They could raise or lower the barrier. Each migration barrier counts from the lowest state in its own cell, so where the boundary binds the mover it can have a higher one than the crystal and still carry more.", "known_errors": "In random cases without a gap, a second search, twice as hard and on another potential, changed the easiest direction's value by 0.03 eV on average (2% of the mean value), and by over 0.1 eV in 4 of 32, and the other direction's by 0.02 eV on average (1% of the mean value), and by over 0.1 eV in 3 of 32. In tests, mostly of metals' grain boundaries, a new search in a cell of about twice the area changed the easiest direction's value by 0.15 eV on average (8% of the mean value), and by over 0.1 eV in 7 of 12, and the other direction's by 0.13 eV on average (6% of the mean value), and by over 0.1 eV in 3 of 11. One ordered boundary or interface at 0 K isn't a real one, which is more disordered and has many routes. Perfect IrAl is barely stable against vacancies, and in r²SCAN slightly unstable. ", "lab_check": "Too few measurements could be compared to pass or fail our migration barriers in conducting compounds. The mean error of r²SCAN was 1.56 eV for 3 loosely measured activation energies of guests in films of TiN (205% of their size, with all of ours too high). Such measurements disagree widely, and a film may have open gaps between its grains.", "clean_boundary": {"method": "r²SCAN", "crystal": "CsCl type", "sigma": 3, "disorientation_deg": 60.0, "energy_J_m2": 1.556, "excess_volume_A": 0.63, "work_of_separation_J_m2": 3.53, "roomiest_hole_radius_A": 2.11, "roomiest_hole_radius_in_the_bulk_A": 1.67, "repeat_in_coincidence_cells": 1, "found_by": "A search of 949 trials on interatomic potentials, ranked by the learned PET-MAD, varied the grains' slide, the boundary's number of atoms and its repeat, at the crystal's composition. r²SCAN relaxed the lowest candidates, and this is the lowest of those that ended soundly, or the simplest that ties with it."}, "doubts": ["At the boundary a lone Ir vacancy's lowest route passes through antisites in r²SCAN. Those weren't sought systematically beside the guest, so the guest's barrier may be too high, and its values don't compare with that vacancy's.", "Some of these results are doubtful; see the notes after them."], "in_the_perfect_crystal": [{"defect": "S in place of Ir, with one Ir vacancy", "searched": {"PET-MAD": {"starts": 22, "forms": 12, "paths": 216}, "r²SCAN": {"forms": 4, "paths": 3, "further_tops_looked_at": 9}}, "forms": [{"form": "A", "S": {"neighbours_A": {"Al": [2.28, 2.28, 2.29, 2.29]}, "next_atom_beyond_those_A": 2.95, "Voronoi_volume_A3": 14.2, "from_the_nearest_Ir_site_A": 0.73, "Bader_charge_e": -1.83}, "emptiest_Ir_site_before_it_was_emptied": {"neighbours_A": {"Al": [2.59, 2.59, 2.59, 2.59, 2.59, 2.59, 2.59, 2.59], "Ir": [2.99, 2.99, 2.99, 2.99, 2.99, 2.99]}, "next_atom_beyond_those_A": 4.23, "Voronoi_volume_A3": 13.4}, "nearest_atom_to_that_site_now_A": 2.27, "S_to_that_A": 2.27, "over_the_lowest_form_eV": {"r²SCAN": 0.0}}, {"form": "B", "S": {"neighbours_A": {"Al": [2.27, 2.49, 2.54, 2.54, 2.93, 2.93, 2.97], "Ir": [2.59, 2.59, 2.66]}, "next_atom_beyond_those_A": 3.34, "Voronoi_volume_A3": 13.9, "from_the_nearest_Ir_site_A": 0.89, "Bader_charge_e": -1.27}, "emptiest_Ir_site_before_it_was_emptied": {"neighbours_A": {"Al": [2.59, 2.59, 2.59, 2.59, 2.59, 2.59, 2.59, 2.59], "Ir": [2.99, 2.99, 2.99, 2.99, 2.99, 2.99]}, "next_atom_beyond_those_A": 4.23, "Voronoi_volume_A3": 13.4}, "nearest_atom_to_that_site_now_A": 2.03, "S_to_that_A": 4.3, "over_the_lowest_form_eV": {"r²SCAN": 0.32}}, {"form": "C", "S": {"neighbours_A": {"Al": [2.26, 2.3, 2.6, 2.65, 2.73, 2.76], "Ir": [2.49, 2.57]}, "next_atom_beyond_those_A": 3.06, "Voronoi_volume_A3": 13.5, "from_the_nearest_Ir_site_A": 0.72, "Bader_charge_e": -1.39}, "emptiest_Ir_site_before_it_was_emptied": {"neighbours_A": {"Al": [2.59, 2.59, 2.59, 2.59, 2.59, 2.59, 2.59, 2.59], "Ir": [2.99, 2.99, 2.99, 2.99, 2.99, 2.99]}, "next_atom_beyond_those_A": 4.23, "Voronoi_volume_A3": 13.4}, "nearest_atom_to_that_site_now_A": 2.19, "S_to_that_A": 3.93, "over_the_lowest_form_eV": {"r²SCAN": 0.61}}], "main_hops": [{"hop": 1, "between_forms": ["C", "B"], "atoms_that_move_A": [["Ir", 3.05], ["S", 1.17]], "S_at_the_top": {"neighbours_A": {"Al": [2.2, 2.21, 2.35, 2.71, 2.74], "Ir": [2.5, 2.51]}, "next_atom_beyond_those_A": 2.82, "Voronoi_volume_A3": 12.6, "Bader_charge_e": -1.56}, "top_over_its_two_ends_eV": {"r²SCAN": [4.05, 4.33]}, "top_over_the_lowest_form_eV": {"r²SCAN": 4.65}}], "lowest_route_in_any_direction": {"hops_in_a_repeat": 6, "repeat_A": 4.23, "highest_hop": 1, "migration_barrier_eV": {"r²SCAN": 4.65, "PBEsol": 4.36, "RPBE": 4.12}}}], "at_the_boundary": [{"defect": "S in place of Ir, with one Ir vacancy", "searched": {"PET-MAD": {"starts": 43, "forms": 36, "paths": 671}, "r²SCAN": {"forms": 7, "paths": 8, "further_tops_looked_at": 28}}, "forms": [{"form": "A", "S": {"height_A": 0.0, "neighbours_A": {"Al": [2.49, 2.5, 2.5, 2.5]}, "next_atom_beyond_those_A": 3.45, "Voronoi_volume_A3": 20.1, "from_the_nearest_Ir_site_A": 1.43, "Bader_charge_e": -1.7}, "emptiest_Ir_site_before_it_was_emptied": {"height_A": 1.29, "neighbours_A": {"Al": [2.5, 2.53, 2.53, 2.53, 2.76, 2.76, 2.76], "Ir": [2.58, 2.97, 2.97, 2.97]}, "next_atom_beyond_those_A": 4.07, "Voronoi_volume_A3": 14.3}, "nearest_atom_to_that_site_now_A": 1.43, "S_to_that_A": 1.43, "over_the_lowest_form_eV": {"r²SCAN": 0.0}}, {"form": "B", "S": {"height_A": 0.83, "neighbours_A": {"Al": [2.26, 2.34, 2.59], "Ir": [2.55]}, "next_atom_beyond_those_A": 3.16, "Voronoi_volume_A3": 20.8, "from_the_nearest_Ir_site_A": 1.16, "Bader_charge_e": -1.43}, "emptiest_Ir_site_before_it_was_emptied": {"height_A": 1.29, "neighbours_A": {"Al": [2.5, 2.53, 2.53, 2.53, 2.76, 2.76, 2.76], "Ir": [2.58, 2.97, 2.97, 2.97]}, "next_atom_beyond_those_A": 4.07, "Voronoi_volume_A3": 14.3}, "nearest_atom_to_that_site_now_A": 2.35, "S_to_that_A": 3.24, "host_atoms_well_off_their_sites": 1, "over_the_lowest_form_eV": {"r²SCAN": 1.5}}], "main_hops": [{"hop": 1, "between_forms": ["one that isn't listed", "B"], "atoms_that_move_A": [["S", 1.31], ["Ir", 1.25]], "S_at_the_top": {"height_A": 0.74, "neighbours_A": {"Al": [2.29, 2.36, 2.63], "Ir": [2.61]}, "next_atom_beyond_those_A": 3.16, "Voronoi_volume_A3": 19.6, "Bader_charge_e": -1.4}, "top_over_the_lowest_form_eV": {"r²SCAN": 1.96}}, {"hop": 2, "between_forms": ["B", "A"], "atoms_that_move_A": [["Ir", 2.42], ["S", 1.37]], "S_at_the_top": {"height_A": 0.84, "neighbours_A": {"Al": [2.26, 2.37, 2.52], "Ir": [2.56]}, "next_atom_beyond_those_A": 3.13, "Voronoi_volume_A3": 20.5, "Bader_charge_e": -1.46}, "top_over_its_two_ends_eV": {"r²SCAN": [0.56, 2.05]}, "top_over_the_lowest_form_eV": {"r²SCAN": 2.05}}], "lowest_route_along_[1-10]": {"hops_in_a_repeat": 11, "repeat_A": {"[1-10]": 2.12, "[11-2]": 3.67}, "highest_hop": 2, "migration_barrier_eV": {"r²SCAN": 2.05, "PBEsol": 2.18, "RPBE": 1.85}}, "lowest_route_along_[11-2]": {"hops_in_a_repeat": 11, "repeat_A": {"[1-10]": 2.12, "[11-2]": 3.67}, "highest_hop": 2, "migration_barrier_eV": {"r²SCAN": 2.05, "PBEsol": 2.18, "RPBE": 1.85}}}], "result": {"in the perfect crystal": {"migration_barrier_eV": {"r²SCAN": 4.65, "PBEsol": 4.36, "RPBE": 4.12}}, "along [1-10]": {"migration_barrier_eV": {"r²SCAN": 2.05, "PBEsol": 2.18, "RPBE": 1.85}}, "along [11-2]": {"migration_barrier_eV": {"r²SCAN": 2.05, "PBEsol": 2.18, "RPBE": 1.85}}, "segregation_energy_eV_negative_if_bound": {"r²SCAN": -1.74, "PBEsol": -1.48, "RPBE": -1.43}, "easiest_top_over_the_lowest_state_in_the_perfect_crystal_eV": {"r²SCAN": 0.31, "PBEsol": 0.7, "RPBE": 0.42}, "easiest_direction_less_the_perfect_crystal_eV": {"r²SCAN": -2.6, "PBEsol": -2.18, "RPBE": -2.27}, "agreement": "The methods agree on the sign. In r²SCAN, PBEsol and RPBE the migration barrier is lower along the boundary. They span 0.42 eV, or 16% of the largest.", "with_the_segregation_energy_counted": {"about": "That difference plus the segregation energy is the change in the activation energy of the flux that this defect carries, while it's dilute and in equilibrium with the perfect crystal. A strongly bound one soon fills its sites, and then gains less. Another defect may carry more.", "easiest_direction_less_the_perfect_crystal_eV": {"r²SCAN": -4.34, "PBEsol": -3.66, "RPBE": -3.7}, "agreement": "The methods agree on the sign. In r²SCAN, PBEsol and RPBE that flux has a lower activation energy along the boundary. They span 0.68 eV, or 16% of the largest."}, "log10_rates": {"about": "The common logarithm of (kT/h) exp(−E/kT), per second, with that migration barrier as E. The prefactor is assumed, and entropies and correlation are left out, so it may be off by a few powers of ten. It's for a defect that is already there.", "at_100_C": {"easiest direction": {"r²SCAN": -14.8, "PBEsol": -16.6, "RPBE": -12.1, "spread": 4.5}, "perfect crystal": {"r²SCAN": -49.9, "PBEsol": -46.0, "RPBE": -42.8, "spread": 7.1}}, "at_400_C": {"easiest direction": {"r²SCAN": -2.2, "PBEsol": -3.2, "RPBE": -0.7, "spread": 2.5}, "perfect crystal": {"r²SCAN": -21.7, "PBEsol": -19.5, "RPBE": -17.7, "spread": 4.0}}}}, "structures": {"of": "S in place of Ir, with one Ir vacancy, at the boundary, relaxed in r²SCAN", "cell_A": [[8.4672, 0.0, 0.0], [4.2336, 7.3328, 0.0], [0.0, 0.0, 28.9184]], "boundary_at_z_A": 14.46, "symbols": "Al Al Al Al Al Al Al Al Al Al Al Al Ir Ir Ir Ir Ir Ir Ir Ir Al Al Al Al Al Al Al Al Al Al Al Al Al Al Al Al Al Al Al Al Al Al Al Al Al Al Al Al Al Al Al Al Al Al Al Al Al Al Al Al Al Al Al Al Al Al Al Al Al Al Al Al Ir Ir Ir Ir Ir Ir Ir Ir Ir Ir Ir Ir Ir Ir Ir Ir Ir Ir Ir Ir Ir Ir Ir Ir Ir Ir Ir Ir Ir Ir Ir Ir Ir Ir Ir Ir Ir Ir Ir Ir Ir Ir Ir Ir Ir Ir Ir Ir Ir Ir Ir Ir Ir Ir S", "lowest_form_A": [[3.18, 0.61, 0.0], [1.06, 1.83, 1.96], [1.06, 1.83, 26.96], [5.29, 4.28, 0.0], [3.18, 5.5, 1.96], [3.18, 5.5, 26.96], [7.41, 0.61, 0.0], [5.29, 1.83, 1.96], [5.29, 1.83, 26.96], [9.53, 4.28, 0.0], [7.41, 5.5, 1.96], [7.41, 5.5, 26.96], [3.18, 3.06, 1.29], [3.18, 3.06, 27.63], [5.29, 6.72, 1.29], [5.29, 6.72, 27.63], [7.41, 3.06, 1.29], [7.41, 3.06, 27.63], [9.53, 6.72, 1.29], [9.53, 6.72, 27.63], [3.18, 3.05, 3.78], [3.18, 0.61, 5.5], [1.06, 1.83, 7.22], [3.18, 3.05, 8.97], [3.18, 0.6, 10.83], [1.06, 1.82, 12.42], [3.18, 3.54, 14.46], [1.06, 1.82, 16.5], [3.18, 0.61, 18.09], [3.18, 3.05, 19.94], [1.06, 1.83, 21.7], [3.18, 0.61, 23.42], [3.18, 3.05, 25.14], [5.3, 6.72, 3.78], [5.3, 4.28, 5.49], [3.18, 5.5, 7.21], [5.3, 6.72, 8.96], [5.3, 4.28, 10.65], [3.18, 5.5, 12.38], [5.05, 6.53, 14.46], [3.18, 5.5, 16.53], [5.3, 4.28, 18.27], [5.3, 6.72, 19.96], [3.18, 5.5, 21.71], [5.3, 4.28, 23.43], [5.3, 6.72, 25.14], [7.41, 3.06, 3.78], [7.41, 0.61, 5.49], [5.29, 1.83, 7.22], [7.41, 3.06, 8.97], [7.41, 0.63, 10.65], [5.29, 1.82, 12.42], [7.42, 3.09, 14.46], [5.29, 1.82, 16.5], [7.41, 0.63, 18.27], [7.41, 3.06, 19.94], [5.29, 1.83, 21.7], [7.41, 0.61, 23.43], [7.41, 3.06, 25.13], [9.52, 6.72, 3.78], [9.52, 4.28, 5.49], [7.41, 5.5, 7.24], [9.52, 6.72, 8.96], [9.53, 4.28, 10.65], [7.41, 5.65, 12.61], [9.78, 6.53, 14.46], [7.41, 5.65, 16.31], [9.53, 4.28, 18.27], [9.52, 6.72, 19.96], [7.41, 5.5, 21.68], [9.52, 4.28, 23.43], [9.52, 6.72, 25.14], [3.18, 0.61, 2.97], [1.06, 1.83, 4.66], [3.18, 3.06, 6.37], [3.18, 0.61, 8.09], [1.07, 1.83, 9.79], [3.18, 3.02, 11.52], [3.18, 3.02, 17.4], [1.07, 1.83, 19.13], [3.18, 0.61, 20.83], [3.18, 3.06, 22.55], [1.06, 1.83, 24.26], [3.18, 0.61, 25.95], [5.29, 4.28, 2.97], [3.18, 5.5, 4.65], [5.29, 6.72, 6.37], [5.3, 4.27, 8.07], [3.18, 5.49, 9.73], [5.29, 6.73, 11.48], [5.3, 4.27, 13.13], [5.3, 4.27, 15.79], [5.29, 6.73, 17.44], [3.18, 5.49, 19.18], [5.3, 4.27, 20.85], [5.29, 6.72, 22.55], [3.18, 5.5, 24.27], [5.29, 4.28, 25.95], [7.41, 0.61, 2.97], [5.29, 1.83, 4.66], [7.41, 3.06, 6.37], [7.41, 0.62, 8.07], [5.28, 1.83, 9.79], [7.41, 3.07, 11.49], [7.41, 0.6, 13.15], [7.41, 0.6, 15.76], [7.41, 3.07, 17.43], [5.28, 1.83, 19.13], [7.41, 0.62, 20.85], [7.41, 3.06, 22.55], [5.29, 1.83, 24.26], [7.41, 0.61, 25.95], [9.52, 4.28, 2.96], [7.41, 5.5, 4.66], [9.53, 6.72, 6.37], [9.52, 4.27, 8.07], [7.41, 5.52, 9.81], [9.53, 6.73, 11.48], [9.53, 4.27, 13.13], [9.53, 4.27, 15.79], [9.53, 6.73, 17.44], [7.41, 5.52, 19.1], [9.52, 4.27, 20.85], [9.53, 6.72, 22.55], [7.41, 5.5, 24.26], [9.52, 4.28, 25.95], [3.18, -0.0, 14.46]], "top_of_the_easiest_route_A": [[3.18, 0.61, 0.0], [1.06, 1.83, 1.96], [1.06, 1.83, 26.96], [5.29, 4.28, 0.0], [3.18, 5.5, 1.96], [3.18, 5.5, 26.96], [7.41, 0.61, 0.0], [5.29, 1.83, 1.96], [5.29, 1.83, 26.96], [9.53, 4.28, 0.0], [7.41, 5.5, 1.96], [7.41, 5.5, 26.96], [3.18, 3.06, 1.29], [3.18, 3.06, 27.63], [5.29, 6.72, 1.29], [5.29, 6.72, 27.63], [7.41, 3.06, 1.29], [7.41, 3.06, 27.63], [9.53, 6.72, 1.29], [9.53, 6.72, 27.63], [3.16, 3.01, 3.78], [3.15, 0.55, 5.49], [1.03, 1.74, 7.22], [3.13, 2.92, 8.97], [3.13, 0.46, 10.84], [1.05, 1.61, 12.55], [3.23, 3.67, 14.61], [1.5, 1.9, 16.62], [3.26, 0.76, 18.26], [3.23, 3.18, 19.98], [1.09, 1.93, 21.71], [3.2, 0.68, 23.44], [3.19, 3.1, 25.14], [5.28, 6.68, 3.78], [5.27, 4.21, 5.48], [3.15, 5.4, 7.19], [5.26, 6.61, 8.95], [5.25, 4.12, 10.63], [3.12, 5.29, 12.31], [4.91, 6.45, 14.24], [3.21, 5.76, 16.53], [5.39, 4.43, 18.31], [5.32, 6.85, 19.98], [3.21, 5.6, 21.71], [5.32, 4.34, 23.44], [5.3, 6.76, 25.14], [7.4, 3.02, 3.78], [7.39, 0.55, 5.47], [5.26, 1.74, 7.22], [7.37, 2.93, 8.96], [7.36, 0.47, 10.61], [5.23, 1.67, 12.44], [7.28, 3.68, 14.54], [5.42, 2.08, 16.45], [7.49, 0.8, 18.01], [7.46, 3.16, 19.95], [5.33, 1.93, 21.69], [7.43, 0.68, 23.42], [7.42, 3.1, 25.14], [9.51, 6.68, 3.78], [9.5, 4.21, 5.48], [7.38, 5.41, 7.2], [9.48, 6.6, 8.94], [9.48, 4.11, 10.64], [7.35, 5.34, 12.34], [9.83, 6.32, 14.17], [7.44, 5.76, 16.49], [9.59, 4.41, 18.31], [9.57, 6.85, 19.97], [7.44, 5.59, 21.71], [9.55, 4.34, 23.44], [9.54, 6.76, 25.14], [3.16, 0.58, 2.96], [1.04, 1.78, 4.65], [3.15, 2.98, 6.36], [3.14, 0.51, 8.07], [1.03, 1.68, 9.79], [3.11, 2.86, 11.5], [3.3, 3.24, 17.46], [1.11, 1.97, 19.16], [3.22, 0.72, 20.86], [3.2, 3.13, 22.56], [1.08, 1.89, 24.27], [3.18, 0.64, 25.96], [5.28, 4.25, 2.96], [3.16, 5.45, 4.64], [5.27, 6.64, 6.36], [5.27, 4.16, 8.06], [3.14, 5.38, 9.73], [5.28, 6.58, 11.51], [5.21, 4.09, 13.09], [5.33, 4.58, 15.84], [5.37, 6.89, 17.5], [3.2, 5.67, 19.16], [5.33, 4.38, 20.86], [5.32, 6.8, 22.56], [3.19, 5.55, 24.27], [5.3, 4.3, 25.96], [7.4, 0.58, 2.96], [5.27, 1.78, 4.65], [7.38, 2.97, 6.36], [7.38, 0.51, 8.05], [5.24, 1.68, 9.78], [7.36, 2.88, 11.46], [7.3, 0.33, 13.05], [8.29, 1.55, 15.07], [7.51, 3.22, 17.39], [5.36, 1.95, 19.11], [7.45, 0.73, 20.84], [7.43, 3.14, 22.56], [5.31, 1.88, 24.27], [7.42, 0.64, 25.95], [9.52, 4.25, 2.96], [7.39, 5.45, 4.65], [9.5, 6.64, 6.36], [9.49, 4.16, 8.06], [7.37, 5.38, 9.76], [9.44, 6.55, 11.47], [9.43, 4.04, 13.16], [9.6, 4.39, 15.84], [9.6, 6.85, 17.43], [7.46, 5.63, 19.16], [9.56, 4.38, 20.87], [9.55, 6.8, 22.56], [7.43, 5.56, 24.27], [9.53, 4.3, 25.96], [4.23, 0.39, 15.3]]}, "notes_on_the_results": {"doubts": ["For S in place of Ir, with one Ir vacancy, at the boundary: its route along [1-10] passes a form with an atom on another element's site, and such routes weren't sought systematically.", "For S in place of Ir, with one Ir vacancy, at the boundary: its route along [11-2] passes a form with an atom on another element's site, and such routes weren't sought systematically.", "In the perfect crystal a lone Ir vacancy's lowest route passes through antisites in r²SCAN. Those weren't sought systematically beside the guest, so the guest's barrier may be too high, and its values don't compare with that vacancy's."]}, "run_times": ["search for forms and paths on the learned potential PET-MAD (127 atoms): 4,392 s on 16 vCPUs (AMD EPYC).", "r²SCAN relaxations of forms, paths and saddles in the DFT code, 14 runs (127 atoms): 10 to 124 s each on one H100.", "force constants on the learned potential PET-MAD, from which DFT's optimiser starts, 7 runs (127 atoms): 44 to 146 s each on 8 vCPUs (AMD EPYC, Intel Xeon).", "search for forms and paths on the learned potential PET-MAD, 19 runs (127 atoms): 3 to 3,180 s each on 8 vCPUs (AMD EPYC, Intel Xeon).", "r²SCAN single point, with a search for lower electronic states, in the DFT code, 11 runs (127 to 432 atoms): 35 to 97 s each on one H100.", "PBEsol stresses of the perfect crystal, for its lattice, in the DFT code (2 atoms): 8 s on 16 vCPUs (AMD EPYC).", "PBEsol single point, with a search for lower electronic states, in the DFT code, 4 runs (127 atoms): 17 to 27 s each on one H100.", "RPBE stresses of the perfect crystal, for its lattice, in the DFT code (2 atoms): 8 s on 16 vCPUs (AMD EPYC).", "RPBE single point, with a search for lower electronic states, in the DFT code, 4 runs (127 atoms): 18 to 29 s each on one H100.", "r²SCAN single point, with a search for lower electronic states, in the DFT code (128 atoms): 44 s on one H200.", "PBEsol single point, with a search for lower electronic states, in the DFT code (128 atoms): 16 s on one H200.", "RPBE single point, with a search for lower electronic states, in the DFT code (128 atoms): 17 s on one H200.", "r²SCAN relaxations of forms, paths and saddles in the DFT code, 10 runs (127 atoms): 147 to 1,429 s each on 8 vCPUs (AMD EPYC 9755).", "r²SCAN single point, with a search for lower electronic states, in the DFT code (128 atoms): 322 s on 16 vCPUs (AMD EPYC).", "PBEsol single point, with a search for lower electronic states, in the DFT code (128 atoms): 93 s on 16 vCPUs (AMD EPYC).", "RPBE single point, with a search for lower electronic states, in the DFT code (128 atoms): 83 s on 16 vCPUs (AMD EPYC).", "r²SCAN relaxation (127 atoms): 166 s on 8 vCPUs (AMD EPYC 9755).", "r²SCAN relaxation (431 atoms): 25 s on one H100."]}